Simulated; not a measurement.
{"material": "Pmc2₁ ScAlN₂(010) [wurtzite (10-10)] on Fm-3m SrTe(100)", "family": "junctions of semiconductors and insulators", "design": {"substrate": "SrTe", "film": "ScAlN2", "fit": 1}, "method": "One abrupt interface between two stoichiometric slabs in vacuum, at 0 K, with the film strained to the substrate. Indices are on the axes of each space group's standard setting. Each crystal was relaxed beforehand in r²SCAN+rVV10 in VASP. The learned potential PET-MAD ranked its faces and endings, and with D3 chose the arrangement, and but for magnetic metals and some other magnets set the film's thinning and inner displacements and each slab's far face, which DFT holds as they are. r²SCAN+rVV10 in our DFT code (PAW, 480 eV, dipole correction) relaxed up to 6 Å on each side of the interface, and the same atoms of each slab alone, for up to three pairs of endings. The values are those of the pair with the highest work of separation less the cost of its two cuts, which is the potential's less what the bare slabs gain in DFT. Band edges are those of the unstrained bulk crystals in HSE06, plus any spin–orbit shift from r²SCAN in VASP, lined up by the atoms' potentials in each slab's middle, and followed to the interface along any field there.", "check_against_measurements": {"summary": "The valence offsets were compared with published measurements on 103 pairs, whatever face was measured, and the conduction offsets on 40, many of them derived from measured gaps. They were 0.91 and 0.93 eV off (root mean square). Half of the valence offsets were within 0.38 eV, but 19 missed by over 1 eV, and the worst by 3.9 eV. Sorted afterwards, those with a face that is said to be made neutral by a partly filled plane, or with a warning of a field, did no better than predicting no change, and those with a gap of over 6 eV were about 1.2 eV off. The work and the dipole are unchecked. About a fifth of the library was added after this comparison: most of its magnets, ordered alloys and semimetals, every crystal of over 24 atoms, and those with Pr, Nd or a noble gas.", "properties": {"valence offset": {"bar": "missed, with a mean error in a change of 0.92 eV, against a bar of 0.35 and 1.76 for predicting no change", "least_change_taken_as_resolved": "0.95 eV"}, "conduction offset": {"bar": "missed, with a mean error in a change of 0.70 eV, against a bar of 0.35 and 1.42 for predicting no change", "least_change_taken_as_resolved": "0.95 eV"}}}, "known_limit": "Our DFT code often warns that a k-mesh, which is shifted off Γ, lacks the crystal's symmetry. For 107 bulk crystals with that warning, the HSE06 gaps were within 0.1 eV of VASP's. Its effect on the slabs is untested.", "warnings": ["Under this face, ScAlN₂'s ordered cell has planes with unlike shares of Sc and Al, where a random alloy's are alike. So its bare levels and the values belong to this ordering and ending, and needn't be the alloy's.", "ScAlN₂ is a small ordered cell, which stands for a crystal whose mixed atoms are usually disordered. Its gap and band edges may differ from a random one's by a few tenths of an eV.", "Nothing tests how far the two crystals would react in time, or whether this interface could be grown. Other faces, endings or oxygen contents can give very different values."], "substrate": {"formula": "SrTe", "space_group": "Fm-3m", "lattice_lengths_A": [6.679, 6.679, 6.679], "face": "(100)", "cells_in_the_ending": 1, "outer_planes_before_relaxing": "SrTe, SrTe at 3.3 Å", "on_the_relaxed_bare_face": "each element's outermost atom lies at a depth of 0.0 Å for Te and 0.1 Å for Sr", "hse06_gap_eV": 2.2, "r2scan_rvv10_gap_without_spin_orbit_coupling_eV": 2.1, "spin_orbit_coupling_included": true, "bare_ionisation_energy_eV": 4.61, "bare_electron_affinity_eV": 2.42}, "film": {"formula": "ScAlN2", "space_group": "Pmc2_1", "lattice_lengths_A": [3.322, 5.916, 4.934], "face": "(010)", "cells_in_the_ending": 1, "outer_planes_before_relaxing": "ScN, AlN at 1.0 Å, AlN at 2.8 Å", "on_the_relaxed_bare_face": "each element's outermost atom lies at a depth of 0.0 Å for Sc, 0.0 Å for N and 0.9 Å for Al", "note": "The lattice lengths are the unstrained crystal's, and the bare levels the strained film's.", "hse06_gap_eV": 4.21, "r2scan_rvv10_gap_without_spin_orbit_coupling_eV": 3.37, "spin_orbit_coupling_included": false, "bare_ionisation_energy_eV": 4.52, "bare_electron_affinity_eV": 0.31}, "fit": "4 cells of ScAlN₂(010) on 3 of SrTe(100), with [100] along [001], in 66.9 Å² and 164 atoms; the film is strained by +1.5% and +0.5% in the plane and −1.0% along its normal", "values": {"valence_offset_eV": -0.41, "conduction_offset_eV": 1.6, "work_of_separation_J_per_m2": 0.73, "shortest_distance_across_A": 2.72, "interface_dipole_eV": -0.51, "alignment": "straddling (type I), with the lower conduction edge in SrTe and the higher valence edge in SrTe"}, "standard_errors": {}, "definitions": {"valence_offset_eV": "The film's valence edge less the substrate's.", "conduction_offset_eV": "The film's conduction edge less the substrate's.", "work_of_separation_J_per_m2": "The energy to part the interface into two relaxed slabs, with the film still strained.", "shortest_distance_across_A": "The shortest distance between an atom of the substrate and one of the film.", "interface_dipole_eV": "How far joining raises the film's levels against the substrate's, from where a common vacuum level puts them."}, "search": ["the learned potential PET-MAD, with D3's dispersion, relaxed 32 placings, and has a work of separation of 0.80 J/m² for this one", "SrTe ends, before relaxing and in one cell of its face, in SrTe, SrTe at 3.3 Å", "ScAlN₂ ends, before relaxing and in one cell of its face, in ScN, AlN at 1.0 Å, AlN at 2.8 Å", "ScAlN₂'s indices are on its ordered cell's axes, and its (010) is the (10-10) face of its parent wurtzite"], "other_endings": [], "bonding": "shortest distance across 2.72 Å (N–Sr, the film's atom first); contacts within 1.17 times their covalent radii and 0.7 Å of both atoms' shortest: N–Sr 3.0 per nm² at 2.72–2.73 Å, Sc–Te 4.5 per nm² at 2.96–3.16 Å, Sc–Sr 3.0 per nm² at 3.35–3.51 Å", "structure": {"cell_A": [[4.723, 4.723, 0.0], [-9.446, 4.723, 0.0], [0.0, 0.0, 56.0]], "symbols": "Sr Te Sr Te Sr Te Sr Te Sr Te Sr Te Sr Te Sr Te Sr Te Sr Te Sr Te Sr Te Sr Te Sr Te Sr Te Sr Te Sr Te Sr Te Sc N Al N N Al N Sc Sc N Al N N Al N Sc Sc N Al N N Al N Sc Sc N Al N N Al N Sc Sc N Al N N Al N Sc Sc N Al N N Al N Sc Sc N Al N N Al N Sc Sc N Al N N Al N Sc Sc N Al N N Al N Sc Sc N Al N N Al N Sc Sc N Al N N Al N Sc Sc N Al N N Al N Sc Sc N Al N N Al N Sc Sc N Al N N Al N Sc Sc N Al N N Al N Sc Sc N Al N N Al N Sc", "substrate_atoms": 36, "positions_from_the_learned_potential_A": [[-2.36, 7.09, 7.74], [-4.72, 4.73, 7.62], [-4.72, 4.73, 10.96], [-2.36, 7.09, 11.0], [-2.36, 7.08, 14.31], [-4.72, 4.72, 14.31], [-4.72, 4.72, 17.65], [-2.36, 7.08, 17.65], [-2.36, 7.09, 20.88], [-4.72, 4.73, 20.95], [-4.83, 4.83, 24.1], [-2.33, 7.06, 24.15], [-7.08, 7.09, 7.74], [-9.44, 4.73, 7.62], [-9.44, 4.73, 10.96], [2.36, 2.37, 11.0], [2.36, 2.36, 14.31], [-9.45, 4.72, 14.31], [0.0, 0.0, 17.65], [2.36, 2.36, 17.65], [2.3, 2.42, 21.0], [-4.68, 9.4, 21.01], [-4.56, 9.28, 24.61], [2.23, 2.49, 24.32], [-2.36, 2.36, 7.74], [0.0, 4.73, 7.62], [0.01, 4.73, 10.96], [-2.36, 2.37, 11.0], [-2.36, 2.36, 14.31], [0.0, 4.72, 14.31], [0.0, 4.72, 17.65], [-2.36, 2.36, 17.65], [-2.29, 2.29, 21.03], [-0.03, 4.76, 20.97], [-0.1, 4.84, 24.43], [-2.22, 2.23, 24.32], [-3.0, 3.03, 48.38], [-0.9, 0.92, 48.37], [2.32, 4.79, 47.56], [0.96, 6.15, 47.41], [2.73, 4.38, 45.75], [-5.39, 7.78, 45.63], [-2.73, 2.76, 44.75], [-1.2, 1.23, 44.71], [-2.97, 3.0, 42.64], [-0.96, 0.99, 42.6], [2.28, 4.82, 41.69], [0.96, 6.16, 41.57], [2.73, 4.38, 39.93], [-5.39, 7.77, 39.81], [-2.73, 2.76, 38.89], [-1.2, 1.23, 38.86], [-2.97, 3.0, 36.78], [-0.96, 0.99, 36.75], [2.28, 4.82, 35.83], [0.96, 6.16, 35.71], [2.73, 4.38, 34.07], [-5.39, 7.77, 33.95], [-2.73, 2.76, 33.04], [-1.2, 1.23, 33.0], [-2.96, 2.98, 30.9], [-0.98, 1.0, 30.88], [2.29, 4.8, 29.98], [0.95, 6.11, 29.89], [2.74, 4.4, 28.17], [-5.34, 7.76, 28.06], [-2.9, 2.92, 27.46], [-1.46, 1.48, 27.27], [-4.18, 8.93, 48.38], [-2.08, 6.82, 48.37], [-3.58, 5.97, 47.56], [-4.94, 7.33, 47.41], [-3.17, 5.56, 45.75], [-1.85, 4.24, 45.63], [-3.91, 8.66, 44.75], [-2.38, 7.13, 44.71], [-4.15, 8.9, 42.64], [-2.14, 6.89, 42.6], [-3.62, 6.0, 41.69], [-4.95, 7.34, 41.57], [-3.18, 5.56, 39.93], [-1.85, 4.23, 39.81], [-3.91, 8.66, 38.89], [-2.38, 7.13, 38.86], [-4.15, 8.9, 36.78], [-2.14, 6.89, 36.75], [-3.62, 6.0, 35.83], [-4.95, 7.34, 35.71], [-3.18, 5.56, 34.07], [-1.85, 4.23, 33.95], [-3.91, 8.66, 33.04], [-2.38, 7.13, 33.0], [-4.18, 8.93, 30.95], [-2.14, 6.88, 30.95], [-3.6, 6.07, 30.04], [-4.94, 7.37, 29.88], [-3.06, 5.67, 28.29], [-1.77, 4.3, 28.13], [-3.91, 8.65, 27.13], [-2.45, 7.19, 27.12], [-0.64, 5.39, 48.38], [1.47, 3.28, 48.37], [-0.04, 2.43, 47.56], [-1.4, 3.79, 47.41], [0.37, 2.02, 45.75], [-7.75, 5.42, 45.63], [-0.37, 5.12, 44.75], [1.16, 3.59, 44.71], [-0.61, 5.36, 42.64], [1.4, 3.35, 42.6], [-0.08, 2.46, 41.69], [-1.4, 3.79, 41.57], [0.37, 2.02, 39.93], [-7.75, 5.41, 39.81], [-0.37, 5.12, 38.89], [1.16, 3.59, 38.86], [-0.61, 5.36, 36.78], [1.4, 3.35, 36.75], [-0.08, 2.46, 35.83], [-1.4, 3.79, 35.71], [0.37, 2.02, 34.07], [-7.75, 5.41, 33.95], [-0.37, 5.12, 33.04], [1.16, 3.59, 33.0], [-0.61, 5.36, 30.97], [1.43, 3.31, 30.88], [-0.05, 2.46, 29.98], [-1.36, 3.8, 29.89], [0.34, 2.0, 28.17], [-7.74, 5.36, 28.06], [-0.25, 4.99, 27.12], [1.25, 3.49, 27.16], [-6.55, 6.57, 48.38], [-4.44, 4.46, 48.37], [-5.94, 3.61, 47.56], [-7.3, 4.97, 47.41], [-5.54, 3.2, 45.75], [0.51, 6.6, 45.63], [-6.27, 6.3, 44.75], [-4.74, 4.77, 44.71], [-6.51, 6.54, 42.64], [-4.5, 4.53, 42.6], [-5.98, 3.64, 41.69], [-7.31, 4.98, 41.57], [-5.54, 3.2, 39.93], [0.51, 6.59, 39.81], [-6.27, 6.3, 38.89], [-4.74, 4.77, 38.86], [-6.51, 6.54, 36.78], [-4.5, 4.53, 36.75], [-5.98, 3.64, 35.83], [-7.31, 4.98, 35.71], [-5.54, 3.2, 34.07], [0.51, 6.59, 33.95], [-6.27, 6.3, 33.04], [-4.74, 4.77, 33.0], [-6.5, 6.52, 30.92], [-4.51, 4.53, 30.85], [-6.05, 3.62, 30.04], [-7.35, 4.97, 29.88], [-5.65, 3.08, 28.29], [0.44, 6.52, 28.13], [-6.12, 6.14, 27.34], [-4.66, 4.68, 27.58]], "relaxed_positions_A": [[-2.36, 7.09, 7.74], [-4.72, 4.73, 7.62], [-4.72, 4.73, 10.96], [-2.36, 7.09, 11.0], [-2.36, 7.08, 14.31], [-4.72, 4.72, 14.31], [-4.72, 4.72, 17.65], [-2.36, 7.08, 17.65], [-2.36, 7.09, 20.87], [-4.73, 4.73, 20.95], [-4.85, 4.86, 24.09], [-2.34, 7.06, 24.17], [-7.08, 7.09, 7.74], [-9.44, 4.73, 7.62], [-9.44, 4.73, 10.96], [2.36, 2.37, 11.0], [2.36, 2.36, 14.31], [-9.45, 4.72, 14.31], [0.0, 0.0, 17.65], [2.36, 2.36, 17.65], [2.3, 2.42, 20.99], [-4.68, 9.41, 21.03], [-4.57, 9.3, 24.58], [2.21, 2.51, 24.31], [-2.36, 2.36, 7.74], [0.0, 4.73, 7.62], [0.01, 4.73, 10.96], [-2.36, 2.37, 11.0], [-2.36, 2.36, 14.31], [0.0, 4.72, 14.31], [0.0, 4.72, 17.65], [-2.36, 2.36, 17.65], [-2.3, 2.31, 21.01], [-0.03, 4.76, 20.98], [-0.11, 4.84, 24.42], [-2.22, 2.23, 24.32], [-3.0, 3.02, 48.4], [-0.89, 0.91, 48.39], [2.32, 4.78, 47.58], [0.97, 6.14, 47.43], [2.73, 4.38, 45.77], [-5.39, 7.77, 45.65], [-2.72, 2.75, 44.77], [-1.2, 1.22, 44.72], [-2.97, 2.99, 42.66], [-0.96, 0.98, 42.62], [2.29, 4.82, 41.71], [0.96, 6.15, 41.59], [2.73, 4.38, 39.94], [-5.39, 7.77, 39.82], [-2.73, 2.75, 38.91], [-1.2, 1.22, 38.87], [-2.97, 2.99, 36.8], [-0.96, 0.98, 36.76], [2.29, 4.82, 35.85], [0.96, 6.15, 35.73], [2.73, 4.38, 34.09], [-5.39, 7.77, 33.97], [-2.73, 2.75, 33.06], [-1.2, 1.22, 33.02], [-2.95, 2.97, 30.91], [-0.98, 1.0, 30.9], [2.28, 4.79, 29.99], [0.94, 6.1, 29.91], [2.74, 4.4, 28.19], [-5.34, 7.76, 28.07], [-2.87, 2.89, 27.5], [-1.45, 1.47, 27.27], [-4.18, 8.93, 48.4], [-2.07, 6.82, 48.39], [-3.58, 5.96, 47.58], [-4.94, 7.32, 47.43], [-3.17, 5.56, 45.77], [-1.85, 4.23, 45.65], [-3.91, 8.65, 44.77], [-2.38, 7.13, 44.72], [-4.15, 8.89, 42.66], [-2.14, 6.89, 42.62], [-3.62, 6.0, 41.71], [-4.94, 7.33, 41.59], [-3.17, 5.56, 39.94], [-1.84, 4.23, 39.82], [-3.91, 8.66, 38.91], [-2.38, 7.12, 38.87], [-4.15, 8.89, 36.8], [-2.14, 6.89, 36.76], [-3.62, 6.0, 35.85], [-4.94, 7.33, 35.73], [-3.17, 5.56, 34.09], [-1.84, 4.23, 33.97], [-3.91, 8.66, 33.06], [-2.38, 7.12, 33.02], [-4.18, 8.93, 30.96], [-2.14, 6.88, 30.97], [-3.6, 6.07, 30.05], [-4.94, 7.37, 29.89], [-3.06, 5.67, 28.31], [-1.76, 4.3, 28.14], [-3.9, 8.65, 27.14], [-2.45, 7.19, 27.12], [-0.64, 5.38, 48.4], [1.47, 3.27, 48.39], [-0.04, 2.42, 47.58], [-1.39, 3.78, 47.43], [0.37, 2.01, 45.77], [-7.75, 5.41, 45.65], [-0.36, 5.11, 44.77], [1.17, 3.58, 44.72], [-0.6, 5.35, 42.66], [1.4, 3.34, 42.62], [-0.07, 2.46, 41.71], [-1.4, 3.79, 41.59], [0.37, 2.01, 39.94], [-7.75, 5.41, 39.82], [-0.37, 5.11, 38.91], [1.16, 3.58, 38.87], [-0.6, 5.35, 36.8], [1.4, 3.34, 36.76], [-0.07, 2.46, 35.85], [-1.4, 3.79, 35.73], [0.37, 2.01, 34.09], [-7.75, 5.41, 33.97], [-0.37, 5.11, 33.06], [1.16, 3.58, 33.02], [-0.61, 5.35, 30.98], [1.44, 3.31, 30.91], [-0.05, 2.46, 29.99], [-1.36, 3.8, 29.91], [0.34, 2.01, 28.19], [-7.74, 5.36, 28.06], [-0.24, 4.98, 27.14], [1.26, 3.49, 27.16], [-6.54, 6.56, 48.4], [-4.44, 4.46, 48.39], [-5.94, 3.6, 47.58], [-7.3, 4.96, 47.43], [-5.53, 3.2, 45.77], [0.51, 6.59, 45.65], [-6.27, 6.29, 44.77], [-4.74, 4.76, 44.72], [-6.51, 6.53, 42.66], [-4.5, 4.53, 42.62], [-5.98, 3.64, 41.71], [-7.31, 4.97, 41.59], [-5.53, 3.19, 39.94], [0.52, 6.59, 39.82], [-6.27, 6.29, 38.91], [-4.74, 4.76, 38.87], [-6.51, 6.53, 36.8], [-4.5, 4.53, 36.76], [-5.98, 3.64, 35.85], [-7.31, 4.97, 35.73], [-5.53, 3.19, 34.09], [0.52, 6.59, 33.97], [-6.27, 6.29, 33.06], [-4.74, 4.76, 33.02], [-6.5, 6.52, 30.93], [-4.51, 4.53, 30.86], [-6.05, 3.62, 30.05], [-7.35, 4.96, 29.89], [-5.66, 3.08, 28.3], [0.44, 6.51, 28.14], [-6.11, 6.13, 27.37], [-4.65, 4.67, 27.59]], "largest_force_eV_per_A": 0.066}, "run_times": ["structure search with the learned potential PET-MAD and D3 (164 atoms): 246 s on 16 vCPUs (AMD EPYC).", "r²SCAN+rVV10 potentials and edges of a bulk crystal in our DFT code, 2 runs (2 to 8 atoms): 4 to 7 s each on 16 vCPUs (AMD EPYC).", "HSE06 band edges of a bulk crystal in our DFT code, 2 runs (2 to 8 atoms): 5 to 7 s each on 16 vCPUs (AMD EPYC).", "r²SCAN+rVV10 relaxation of a slab in our DFT code, 3 runs (36 to 164 atoms): 43 to 350 s each on 16 vCPUs (AMD EPYC, Intel Xeon).", "r²SCAN+rVV10 single point of a slab in our DFT code, 3 runs (36 to 164 atoms): 22 to 182 s each on 16 vCPUs (AMD EPYC, Intel Xeon)."]}